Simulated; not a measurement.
{"material": "amorphous As₄₅Ge₁₄S₂₃.₄Te₁₇.₆", "family": "chalcogenide glasses", "design": {"Ge": 14, "As": 45, "Sb": 0, "Si": 0, "Ga": 0, "chalcogens": {"S": 57, "Te": 43}}, "nominal_atomic_percent": {"As": 45, "Ge": 14, "S": 23.37, "Te": 17.63}, "method": "One small cell of this glass, which a learned potential quenched from the melt. r²SCAN-D3 in the DFT code relaxed the atoms without spin, in a cell whose volume the potential had set, and HSE06 was run on the result. A gap lies between a cell's highest filled and lowest empty levels at Γ. The gap without tail states leaves about four orbitals per hundred atoms out of each band. The formation energy is from the elements' crystals, with no correction. The quench is many orders of magnitude faster than any real melt's, and the glass has no hydrogen or pores, so a deposited film may be denser or lighter. This composition may crystallise or unmix when it is really melted. In tests r²SCAN-D3 lowered the potential's resting cells by 20 to 75 meV/atom, so the potential's structures are approximate.", "check_against_measurements": "None of these values has been checked against measurements.", "atoms_in_the_cell": {"As": 36, "Ge": 11, "S": 18, "Te": 14}, "shows_crystalline_order": false, "formation_energy_ev_per_atom": 0.018, "r2scan_gap_ev": 0.499, "r2scan_gap_without_tail_states_ev": 1.225, "hse06_gap_ev": 0.821, "hse06_gap_without_tail_states_ev": 1.61, "relaxation": {"converged": true, "steps": 16, "energy_change_ev": -1.553, "largest_force_left_ev_per_angstrom": 0.05}, "structure_from_the_learned_potential": {"cubic_cell_side_angstrom": 13.176, "positions_angstrom": {"As": [[2.24, 6.025, 1.295], [4.202, 6.943, 7.743], [3.468, 9.088, 12.878], [4.674, 12.744, 13.065], [3.773, 3.84, 3.389], [5.457, 9.472, 5.769], [7.393, 4.625, 1.945], [11.55, 1.968, 12.89], [9.009, 3.78, 7.312], [8.876, 5.234, 0.062], [2.345, 2.481, 0.056], [6.722, 3.135, 8.19], [6.061, 6.728, 1.657], [0.496, 0.514, 10.387], [0.574, 0.758, 12.912], [1.492, 6.334, 12.12], [4.772, 9.569, 9.782], [7.945, 0.946, 8.547], [12.855, 1.182, 6.241], [2.269, 11.882, 10.291], [10.545, 9.051, 8.489], [8.67, 12.957, 4.839], [1.603, 3.715, 2.071], [5.751, 2.603, 5.952], [8.217, 5.661, 4.019], [0.88, 9.781, 10.52], [5.065, 12.677, 3.768], [4.454, 5.371, 0.322], [6.199, 7.624, 9.111], [10.219, 9.186, 11.012], [5.875, 0.125, 6.037], [7.869, 7.547, 0.05], [7.183, 9.34, 7.597], [7.313, 11.869, 3.037], [3.866, 6.88, 11.651], [3.198, 3.276, 5.713]], "Ge": [[12.099, 11.969, 6.349], [11.351, 7.82, 0.809], [7.317, 2.061, 11.669], [12.703, 0.706, 3.798], [7.997, 3.464, 5.112], [0.988, 9.299, 3.316], [12.82, 6.894, 5.647], [2.075, 1.074, 5.585], [1.178, 3.935, 11.638], [10.62, 6.062, 3.873], [12.98, 9.188, 8.358]], "S": [[9.761, 1.631, 7.331], [5.06, 7.252, 5.673], [11.595, 5.846, 1.839], [2.599, 11.869, 12.604], [11.937, 4.854, 5.235], [1.726, 0.241, 3.5], [11.094, 8.086, 4.805], [12.11, 3.893, 11.895], [0.274, 7.035, 7.79], [11.328, 7.352, 11.76], [6.237, 11.009, 8.8], [13.152, 9.05, 1.167], [0.582, 10.489, 6.68], [3.298, 9.02, 8.09], [1.38, 7.168, 4.298], [8.864, 1.815, 3.865], [9.086, 1.567, 10.403], [9.338, 8.578, 1.489]], "Te": [[11.112, 11.755, 3.821], [5.975, 10.379, 12.825], [3.513, 12.77, 7.135], [12.042, 11.065, 11.53], [10.196, 11.601, 8.086], [7.086, 4.642, 11.41], [11.758, 2.597, 2.278], [1.751, 2.687, 9.438], [7.364, 9.407, 3.98], [5.17, 1.804, 2.458], [8.539, 11.781, 12.473], [3.573, 9.1, 2.284], [8.092, 0.942, 0.71], [5.15, 0.879, 10.822]]}}, "structure_relaxed_by_dft": {"cubic_cell_side_angstrom": 13.176, "positions_angstrom": {"As": [[2.395, 6.0, 1.28], [4.334, 6.891, 7.519], [3.589, 9.038, 12.822], [4.922, 12.332, 13.063], [3.763, 3.784, 3.271], [5.426, 9.486, 5.66], [7.535, 4.581, 1.957], [11.719, 2.03, 12.666], [8.668, 3.622, 7.678], [9.128, 5.013, 0.067], [2.419, 2.475, 0.103], [6.34, 3.098, 8.394], [6.261, 6.672, 1.595], [0.674, 0.579, 10.377], [0.667, 0.807, 12.867], [1.667, 6.353, 12.102], [4.539, 9.423, 9.691], [7.425, 0.767, 8.707], [12.703, 1.239, 6.101], [2.358, 11.873, 10.415], [10.509, 9.252, 8.578], [8.508, 12.904, 4.718], [1.579, 3.756, 2.032], [5.571, 2.579, 6.017], [8.31, 5.656, 4.024], [0.785, 9.923, 10.687], [4.875, 12.742, 3.696], [4.637, 5.277, 0.326], [6.192, 7.689, 9.028], [10.18, 9.431, 11.075], [5.607, 0.091, 5.998], [8.024, 7.283, 13.047], [7.033, 9.552, 7.577], [7.168, 11.962, 2.824], [4.061, 6.817, 11.711], [3.138, 3.226, 5.566]], "Ge": [[11.96, 12.015, 6.298], [11.38, 7.834, 0.73], [7.229, 1.912, 11.831], [12.535, 0.726, 3.673], [7.965, 3.561, 5.312], [0.935, 9.388, 3.271], [12.963, 7.02, 5.656], [1.93, 0.976, 5.444], [1.434, 3.955, 11.614], [10.77, 6.015, 3.875], [12.959, 9.33, 8.437]], "S": [[9.197, 1.438, 7.358], [5.339, 7.224, 5.527], [11.52, 5.799, 1.728], [2.768, 11.843, 12.697], [12.174, 4.913, 5.231], [1.529, 0.136, 3.345], [11.158, 8.066, 4.748], [12.331, 3.975, 11.8], [0.107, 7.132, 7.879], [11.281, 7.507, 11.643], [5.935, 11.049, 8.877], [0.074, 8.908, 1.061], [0.365, 10.46, 6.535], [3.284, 8.882, 7.78], [1.568, 7.401, 4.443], [8.82, 1.947, 4.061], [8.782, 1.087, 10.471], [9.321, 8.577, 1.29]], "Te": [[10.877, 11.757, 3.779], [6.035, 9.924, 12.525], [3.309, 12.62, 7.039], [11.907, 11.267, 11.761], [10.323, 11.856, 8.302], [7.259, 4.476, 11.372], [11.497, 2.508, 2.142], [2.052, 2.644, 9.429], [7.527, 9.654, 4.049], [5.332, 1.857, 2.445], [9.357, 12.068, 0.477], [3.544, 9.383, 2.274], [8.431, 1.424, 0.86], [4.992, 0.837, 11.033]]}}, "run_times": ["a learned potential's quench at 0.5 K/ps in LAMMPS, 4 melts to a run, 4 runs (399 to 401 atoms): 7,708 to 8,083 s each on 4 vCPUs (AMD EPYC).", "a learned potential's quench of 6 small cells in LAMMPS (80 atoms): 286 s on 4 vCPUs (AMD EPYC).", "r²SCAN-D3 relaxation, 6 runs (79 to 81 atoms): 65 to 257 s each on 16 vCPUs (AMD EPYC, Intel Xeon).", "r²SCAN-D3 single point, 6 runs (79 to 81 atoms): 8 to 16 s each on 16 vCPUs (AMD EPYC, Intel Xeon).", "HSE06 single point, 6 runs (79 to 81 atoms): 23 to 39 s each on 16 vCPUs (AMD EPYC)."]}